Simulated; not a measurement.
{"property": "energy of slip along a plane", "host": "TiGe2", "host_structure": "C54", "slip": "slip by [0 1 0] on (1 0 1)", "series": ["The slip by [0 1 0] on (1 0 1) in C54 crystals", "Slip in C54 TiGe2"], "definition": "It's the generalised stacking-fault energy: the excess over the perfect crystal, for each unit of area, as the crystal above a plane slips on that below. Its highest value is the unstable fault energy, and isn't a dislocation's Peierls barrier. On the straight path the atoms and the cell relax only along the normal. Its second half mirrors its first. On the free path they also relax sideways, at right angles to the vector. No atom relaxes along the vector, and the plane keeps its smallest cell, so a lower route may exist. This slip was chosen for its wide gap and short vector, and needn't be one that the crystal uses. Where the plane has unlike gaps between its layers of atoms, the curve is for one of them, which the structure shows.", "method": "r²SCAN, with plane waves and PAW, in a leaning periodic cell of 42 atoms with no vacuum, and one slip plane in its 21 Å. The learned potential PET-MAD mapped 187 shifts, up to 1.8 Å to either side of the straight path, in each of 2 gaps between atomic planes, and chose the gap. Its lowest route gave the free path's starts. The plane waves faded out smoothly about a cutoff of 360 eV, with Gaussian smearing of 0.2 eV, and energies are taken to zero width. It was relaxed on 7×6×1 k-points, and its energy is on 11×9×2. The DFT code's search for lower electronic states ran on each final structure, on the coarser mesh, and included magnetic ones. PBEsol, RPBE and LDA repeated the highest points as single points on r²SCAN's structures, at 330, 330 and 330 eV. The structures were scaled by 0.994 for PBEsol, 1.016 for RPBE and 0.985 for LDA, which brings the pure host to that functional's own volume. There is no spin–orbit coupling, and no vibration or temperature. Neighbours are listed out to 3.20 Å, or to 1.22 times the nearest one's distance if that is more.", "known_errors": "The energy of slip hasn't been checked against measurements. Cells half as long again moved six curves' tops by 0.3% on average. A search on a wider grid, with about four times the points, found no lower unbroken path for any of 20 curves drawn at random.", "geometry_r2SCAN": {"vector_in_the_printed_cells_ang": [5.033, 0.0, 0.0], "its_length_ang": 5.033, "gap_between_the_atomic_planes_ang": 1.032}, "straight_path": {"highest_energy_mJ_per_m2": {"r2SCAN": 2039, "PBEsol": 2282, "RPBE": 1787, "LDA": 2380}, "agreement": "The methods agree on the sign. They span 593, or 28% of their mean size.", "its_share_of_the_vector": 0.5, "steepest_slope_r2SCAN_GPa": 20.48, "curve_r2SCAN": {"share_of_the_vector": [0.062, 0.125, 0.188, 0.25, 0.312, 0.375, 0.438, 0.5], "energy_mJ_per_m2": [229, 791, 1405, 1805, 1968, 2021, 2036, 2039], "restoring_stress_GPa": [13.89, 20.0, 16.79, 8.04, 2.84, 0.93, 0.23, 0.0], "expansion_along_the_normal_ang": [0.03, 0.13, 0.34, 0.67, 0.93, 1.08, 1.16, 1.18], "shortest_distance_across_the_plane_ang": ["Ti–Ge 2.52", "Ti–Ge 2.50", "Ti–Ge 2.46", "Ti–Ge 2.49", "Ti–Ge 2.53", "Ti–Ge 2.55", "Ti–Ge 2.55", "Ti–Ge 2.55"]}, "at_the_highest_point_r2SCAN": {"on_the_coarser_mesh_mJ_per_m2": 2057, "nearest_inequivalent_atoms": [{"element": "Ge", "height_ang": -3.07, "neighbours_ang": "1 Ti at 2.514, 1 Ti at 2.628, 1 Ge at 2.643, 1 Ge at 2.657, 1 Ti at 2.765, 3 Ge at 2.910, 2 Ti at 2.911", "bader_charge_e": -0.76}, {"element": "Ge", "height_ang": -2.0, "neighbours_ang": "1 Ti at 2.546, 1 Ge at 2.657, 1 Ti at 2.688, 2 Ti at 2.838, 2 Ge at 2.910, 1 Ti at 2.924", "bader_charge_e": -0.76}, {"element": "Ti", "height_ang": -1.17, "neighbours_ang": "1 Ge at 2.514, 1 Ge at 2.546, 1 Ge at 2.555, 1 Ge at 2.765, 2 Ge at 2.838", "bader_charge_e": 1.26}, {"element": "Ge", "height_ang": 1.17, "neighbours_ang": "1 Ti at 2.555, 1 Ge at 2.578, 1 Ti at 2.653, 2 Ge at 2.839, 1 Ti at 2.892", "bader_charge_e": -0.65}, {"element": "Ge", "height_ang": 2.03, "neighbours_ang": "1 Ge at 2.578, 1 Ti at 2.699, 1 Ge at 2.714, 2 Ge at 2.839, 1 Ge at 2.974, 2 Ti at 2.975", "bader_charge_e": -0.32}, {"element": "Ti", "height_ang": 3.25, "neighbours_ang": "1 Ge at 2.574, 1 Ge at 2.589, 1 Ge at 2.653, 1 Ge at 2.699, 1 Ge at 2.819, 2 Ge at 2.876, 1 Ge at 2.892, 2 Ge at 2.975", "bader_charge_e": 1.27}], "cell_ang": [[5.033, 0.0, 0.0], [0.0, 6.141, 0.0], [0.0, -2.757, 22.678]], "atoms_ang": ["Ge 2.517 5.124 0.503", "Ge 1.258 2.053 0.503", "Ge 0.000 4.133 1.515", "Ge 3.775 1.062 1.515", "Ti 2.517 3.115 2.533", "Ti 1.258 0.045 2.533", "Ge 0.000 2.098 3.580", "Ge 3.775 5.169 3.580", "Ge 2.517 1.107 4.585", "Ge 1.258 4.177 4.585", "Ti 0.000 0.089 5.614", "Ti 3.775 3.160 5.614", "Ge 2.517 5.214 6.665", "Ge 1.258 2.143 6.665", "Ge 0.000 4.222 7.739", "Ge 3.775 1.151 7.739", "Ti 2.517 3.205 8.566", "Ti 1.258 0.134 8.566", "Ge 2.517 2.188 10.909", "Ge 1.258 -0.883 10.909", "Ge 0.000 1.196 11.771", "Ge 3.775 4.267 11.771", "Ti 2.517 0.179 12.989", "Ti 1.258 3.250 12.989", "Ge 0.000 -0.838 13.940", "Ge 3.775 2.232 13.940", "Ge 2.517 4.312 14.968", "Ge 1.258 1.241 14.968", "Ti 0.000 3.294 16.007", "Ti 3.775 0.224 16.007", "Ge 2.517 2.277 17.037", "Ge 1.258 -0.793 17.037", "Ge 0.000 1.286 18.046", "Ge 3.775 -1.785 18.046", "Ti 2.517 0.268 19.080", "Ti 1.258 3.339 19.080", "Ge 0.000 -0.749 20.108", "Ge 3.775 2.322 20.108", "Ge 2.517 -1.740 21.118", "Ge 1.258 1.330 21.118", "Ti 0.000 3.384 22.148", "Ti 3.775 0.313 22.148"]}}, "free_path": {"highest_energy_mJ_per_m2": {"r2SCAN": 1658, "PBEsol": 1804, "RPBE": 1455, "LDA": 1872}, "agreement": "The methods agree on the sign. They span 417, or 25% of their mean size.", "its_share_of_the_vector": 0.38, "curve_r2SCAN": {"share_of_the_vector": [0.062, 0.125, 0.188, 0.25, 0.312, 0.375, 0.438, 0.5, 0.562, 0.625, 0.688, 0.75, 0.812, 0.875, 0.938], "energy_mJ_per_m2": [209, 708, 1231, 1548, 1643, 1658, 1632, 1611, 1632, 1658, 1643, 1548, 1231, 708, 209], "restoring_stress_GPa": [12.63, 17.3, 14.02, 5.5, 1.4, -0.3, -1.02, 0.01, 1.02, 0.33, -1.4, -5.53, -14.04, -17.32, -12.61], "expansion_along_the_normal_ang": [0.02, 0.1, 0.24, 0.46, 0.59, 0.66, 0.64, 0.64, 0.64, 0.65, 0.59, 0.46, 0.24, 0.1, 0.02], "move_to_the_side_ang": [0.02, 0.02, -0.01, -0.08, -0.17, -0.23, -0.32, -0.36, -0.32, -0.23, -0.18, -0.08, -0.01, 0.02, 0.02], "shortest_distance_across_the_plane_ang": ["Ge–Ge 2.54", "Ti–Ge 2.51", "Ge–Ge 2.53", "Ti–Ge 2.55", "Ti–Ge 2.55", "Ti–Ge 2.56", "Ti–Ge 2.57", "Ti–Ge 2.58", "Ti–Ge 2.57", "Ti–Ge 2.56", "Ti–Ge 2.55", "Ti–Ge 2.55", "Ge–Ge 2.53", "Ti–Ge 2.52", "Ge–Ge 2.54"]}, "at_the_highest_point_r2SCAN": {"on_the_coarser_mesh_mJ_per_m2": 1668, "nearest_inequivalent_atoms": [{"element": "Ti", "height_ang": -1.02, "neighbours_ang": "1 Ge at 2.543, 1 Ge at 2.557, 1 Ge at 2.633, 1 Ge at 2.726, 2 Ge at 2.812, 1 Ge at 2.824, 1 Ge at 2.877, 1 Ti at 3.195", "bader_charge_e": 1.27}, {"element": "Ti", "height_ang": -0.95, "neighbours_ang": "1 Ge at 2.562, 1 Ge at 2.588, 1 Ge at 2.598, 1 Ge at 2.631, 1 Ge at 2.768, 2 Ge at 2.828", "bader_charge_e": 1.27}, {"element": "Ge", "height_ang": 0.8, "neighbours_ang": "1 Ti at 2.598, 1 Ti at 2.639, 2 Ge at 2.715, 1 Ge at 2.788, 1 Ti at 2.835, 1 Ti at 2.877, 1 Ge at 2.928, 1 Ge at 2.972", "bader_charge_e": -0.6}, {"element": "Ge", "height_ang": 0.95, "neighbours_ang": "1 Ti at 2.557, 1 Ge at 2.584, 1 Ti at 2.588, 1 Ti at 2.623, 1 Ti at 2.657, 2 Ge at 2.811, 1 Ge at 2.972, 1 Ge at 3.139", "bader_charge_e": -0.77}, {"element": "Ge", "height_ang": 1.66, "neighbours_ang": "1 Ge at 2.584, 2 Ge at 2.715, 1 Ti at 2.717, 1 Ge at 2.751, 1 Ti at 2.824, 1 Ge at 2.877, 2 Ti at 2.994", "bader_charge_e": -0.44}, {"element": "Ge", "height_ang": 1.73, "neighbours_ang": "1 Ge at 2.723, 1 Ge at 2.772, 1 Ti at 2.793, 2 Ge at 2.811, 2 Ti at 2.871, 1 Ge at 2.928, 1 Ge at 3.272", "bader_charge_e": -0.34}], "cell_ang": [[5.033, 0.0, 0.0], [0.0, 6.141, 0.0], [-0.629, 3.15, 22.148]], "atoms_ang": ["Ge 2.517 4.876 0.640", "Ge 1.258 1.806 0.642", "Ge 0.000 3.883 1.656", "Ge 3.775 0.811 1.656", "Ti 2.517 2.871 2.673", "Ti 1.258 5.944 2.670", "Ge 0.000 1.843 3.724", "Ge 3.775 4.915 3.726", "Ge 2.517 0.865 4.709", "Ge 1.258 3.936 4.719", "Ti 0.000 5.966 5.774", "Ti 3.775 2.893 5.756", "Ge 2.517 5.006 6.786", "Ge 1.258 1.882 6.814", "Ge 0.000 3.946 7.808", "Ge 3.775 0.878 7.905", "Ti 2.517 3.054 8.689", "Ti 1.258 6.053 8.757", "Ge 1.888 1.551 10.659", "Ge 0.629 4.239 10.507", "Ge 4.404 6.713 11.440", "Ge 3.146 3.694 11.366", "Ti 1.888 5.820 12.496", "Ti 0.629 2.737 12.677", "Ge 4.404 4.870 13.511", "Ge 3.146 7.933 13.524", "Ge 1.888 3.845 14.600", "Ge 0.629 6.880 14.586", "Ti 4.404 2.822 15.612", "Ti 3.146 5.879 15.619", "Ge 1.888 7.928 16.641", "Ge 0.629 4.863 16.658", "Ge 4.404 6.945 17.653", "Ge 3.146 3.872 17.660", "Ti 1.888 5.927 18.688", "Ti 0.629 2.854 18.689", "Ge 4.404 4.909 19.718", "Ge 3.146 7.983 19.717", "Ge 1.888 3.919 20.729", "Ge 0.629 6.989 20.727", "Ti 4.404 2.901 21.760", "Ti 3.146 5.972 21.760"]}}, "perfect_crystal_r2SCAN": {"space_group": "Fddd (70)", "unstrained_cell_to_which_the_indices_refer": {"a_ang": 8.622, "b_ang": 5.033, "c_ang": 8.748, "alpha": 90.0, "beta": 90.0, "gamma": 90.0}, "bulk_modulus_at_fixed_shape_and_sites_GPa": 125, "atoms": [{"element": "Ge", "neighbours_ang": "2 Ti at 2.620, 2 Ge at 2.630, 1 Ti at 2.862, 2 Ge at 2.886, 1 Ge at 2.898, 2 Ti at 2.904", "bader_charge_e": -0.63}, {"element": "Ti", "neighbours_ang": "4 Ge at 2.620, 2 Ge at 2.862, 4 Ge at 2.904", "bader_charge_e": 1.26}]}, "run_times": ["r²SCAN relaxation of the perfect crystal, in the DFT code (6 atoms): 75 s on 8 vCPUs (AMD EPYC).", "a search of paths of slip on the learned potential PET-MAD (24 atoms): 64 s on 16 vCPUs (Intel Xeon).", "r²SCAN single points of the perfect crystal, in the DFT code (42 atoms): 1,271 s on 8 vCPUs (Intel Xeon).", "r²SCAN relaxations and single points along a slip, in the DFT code, 24 runs (42 atoms): 277 to 1,647 s each on 16 vCPUs (AMD EPYC, AMD EPYC 9755, Intel Xeon, Intel Xeon 6975P-C).", "PBEsol search for the perfect crystal's volume, in the DFT code (6 atoms): 48 s on 8 vCPUs (AMD EPYC 9755).", "PBEsol single points on r²SCAN's structures, in the DFT code (42 atoms): 370 s on 16 vCPUs (AMD EPYC 9755).", "RPBE search for the perfect crystal's volume, in the DFT code (6 atoms): 52 s on 8 vCPUs (Intel Xeon).", "RPBE single points on r²SCAN's structures, in the DFT code (42 atoms): 444 s on 16 vCPUs (Intel Xeon 6975P-C).", "LDA search for the perfect crystal's volume, in the DFT code (6 atoms): 84 s on 8 vCPUs (Intel Xeon).", "LDA single points on r²SCAN's structures, in the DFT code (42 atoms): 347 s on 16 vCPUs (AMD EPYC 9755)."]}